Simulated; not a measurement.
{"material": "P3₂21 CaIr₂P₂(0001) on P-3m1 Er₂O₂Se(0001)", "family": "junctions of semiconductors and insulators", "design": {"substrate": "Er2O2Se", "film": "CaIr2P2", "fit": 1}, "method": "One abrupt interface between two stoichiometric slabs in vacuum, at 0 K, with the film strained to the substrate. Indices are on the axes of each space group's standard setting. Each crystal was relaxed beforehand in r²SCAN+rVV10 in VASP. The learned potential PET-MAD ranked its faces and endings, and with D3 chose the arrangement, and but for magnetic metals and some other magnets set the film's thinning and inner displacements and each slab's far face, which DFT holds as they are. r²SCAN+rVV10 in our DFT code (PAW, 480 eV, dipole correction) relaxed up to 6 Å on each side of the interface, and the same atoms of each slab alone, for up to three pairs of endings. The values are those of the pair with the highest work of separation less the cost of its two cuts, which is the potential's less what the bare slabs gain in DFT. Band edges are those of the unstrained bulk crystals in HSE06, plus any spin–orbit shift from r²SCAN in VASP, lined up by the atoms' potentials in each slab's middle, and followed to the interface along any field there.", "check_against_measurements": {"summary": "The valence offsets were compared with published measurements on 103 pairs, whatever face was measured, and the conduction offsets on 40, many of them derived from measured gaps. They were 0.91 and 0.93 eV off (root mean square). Half of the valence offsets were within 0.38 eV, but 19 missed by over 1 eV, and the worst by 3.9 eV. Sorted afterwards, those with a face that is said to be made neutral by a partly filled plane, or with a warning of a field, did no better than predicting no change, and those with a gap of over 6 eV were about 1.2 eV off. The work and the dipole are unchecked. About a fifth of the library was added after this comparison: most of its magnets, ordered alloys and semimetals, every crystal of over 24 atoms, and those with Pr, Nd or a noble gas.", "properties": {"valence offset": {"bar": "missed, with a mean error in a change of 0.92 eV, against a bar of 0.35 and 1.76 for predicting no change", "least_change_taken_as_resolved": "0.95 eV"}, "conduction offset": {"bar": "missed, with a mean error in a change of 0.70 eV, against a bar of 0.35 and 1.42 for predicting no change", "least_change_taken_as_resolved": "0.95 eV"}}}, "known_limit": "Where our DFT code holds a lanthanide's 4f shell in the core, it uses pslibrary's PAW files with an added f projector. That projector was set by agreement with VASP, so a repeat in VASP isn't wholly independent.", "warnings": ["The 4f electrons of Er are held in the core, as for a trivalent atom, by pslibrary's PAW files with an added f projector that was set by agreement with VASP.", "Nothing tests how far the two crystals would react in time, or whether this interface could be grown. Other faces, endings or oxygen contents can give very different values."], "caution": "Some of these results are doubtful; see the notes after them.", "substrate": {"formula": "Er2O2Se", "space_group": "P-3m1", "lattice_lengths_A": [3.767, 3.767, 6.712], "face": "(0001)", "cells_in_the_ending": 1, "outer_planes_before_relaxing": "O, Er at 0.6 Å, Se at 2.5 Å", "on_the_relaxed_bare_face": "each element's outermost atom lies at a depth of 0.0 Å for O, 0.6 Å for Er and 2.5 Å for Se", "hse06_gap_eV": 2.97, "r2scan_rvv10_gap_without_spin_orbit_coupling_eV": 2.5, "spin_orbit_coupling_included": true, "bare_ionisation_energy_eV": 4.83, "bare_electron_affinity_eV": 1.86}, "film": {"formula": "CaIr2P2", "space_group": "P3_221", "lattice_lengths_A": [6.59, 6.59, 7.04], "face": "(0001)", "cells_in_the_ending": 2, "outer_planes_before_relaxing": "Ir, P₂ at 0.9 Å, Ca₂Ir₂ at 1.2 Å, P₂ at 1.5 Å", "on_the_relaxed_bare_face": "each element's outermost atom lies at a depth of 0.0 Å for Ir, 0.5 Å for P and 0.8 Å for Ca", "note": "The lattice lengths are the unstrained crystal's, and the bare levels the strained film's.", "hse06_gap_eV": 0.67, "r2scan_rvv10_gap_without_spin_orbit_coupling_eV": 0.55, "spin_orbit_coupling_included": true, "bare_ionisation_energy_eV": 4.52, "bare_electron_affinity_eV": 3.85}, "fit": "2 cells of CaIr₂P₂(0001) on 6 of Er₂O₂Se(0001), with [2-1-10] along [1-100], in 73.7 Å² and 210 atoms; the film is strained by −1.0% and −1.0% in the plane and +1.0% along its normal", "values": {"valence_offset_eV": 0.67, "conduction_offset_eV": -1.63, "work_of_separation_J_per_m2": 1.04, "shortest_distance_across_A": 2.12, "interface_dipole_eV": 0.35, "alignment": "straddling (type I), with the lower conduction edge in CaIr₂P₂ and the higher valence edge in CaIr₂P₂"}, "standard_errors": {}, "definitions": {"valence_offset_eV": "The film's valence edge less the substrate's.", "conduction_offset_eV": "The film's conduction edge less the substrate's.", "work_of_separation_J_per_m2": "The energy to part the interface into two relaxed slabs, with the film still strained.", "shortest_distance_across_A": "The shortest distance between an atom of the substrate and one of the film.", "interface_dipole_eV": "How far joining raises the film's levels against the substrate's, from where a common vacuum level puts them."}, "search": ["the learned potential PET-MAD, with D3's dispersion, relaxed 32 placings, and has a work of separation of 1.05 J/m² for this one", "Er₂O₂Se ends, before relaxing and in one cell of its face, in O, Er at 0.6 Å, Se at 2.5 Å", "CaIr₂P₂(0001) is made neutral by a partly filled outer plane, and ends, before relaxing and in 2 cells of its face, in Ir, P₂ at 0.9 Å, Ca₂Ir₂ at 1.2 Å, P₂ at 1.5 Å", "CaIr₂P₂ is chiral, and the search may have laid it in either hand", "the potential has no spin, and was given Y in place of Er"], "other_endings": [], "bonding": "shortest distance across 2.12 Å (Ir–O, the film's atom first); contacts within 1.17 times their covalent radii and 0.7 Å of both atoms' shortest: Ir–O 1.4 per nm² at 2.12 Å, Ca–O 2.7 per nm² at 2.32–2.34 Å, P–Er 4.1 per nm² at 3.01–3.42 Å, Ir–Er 2.7 per nm² at 3.71–3.76 Å", "structure": {"cell_A": [[0.0, 6.525, 0.0], [-11.302, 0.0, 0.0], [0.0, 0.0, 61.44]], "symbols": "O Er Se Er O O Er Se Er O O Er Se Er O O Er Se Er O O Er Se Er O O Er Se Er O O Er Se Er O O Er Se Er O O Er Se Er O O Er Se Er O O Er Se Er O O Er Se Er O O Er Se Er O O Er Se Er O O Er Se Er O O Er Se Er O O Er Se Er O O Er Se Er O Ir P P Ca Ir Ca Ir P P Ir Ir P P Ca Ir Ca Ir P P Ir Ir P P Ca Ir Ca Ir P P Ir Ir P P Ca Ir Ca Ir P P Ir Ir P P Ca Ir Ca Ir P P Ir Ir P P Ca Ir Ca Ir P P Ir Ir P P Ca Ir Ca Ir P P Ir Ir P P Ca Ir Ca Ir P P Ir Ir P P Ca Ir Ca Ir P P Ir Ir P P Ca Ir Ca Ir P P Ir Ir P P Ca Ir Ca Ir P P Ir Ir P P Ca Ir Ca Ir P P Ir", "substrate_atoms": 90, "positions_from_the_learned_potential_A": [[-7.53, 2.17, 6.62], [-5.65, 1.09, 7.21], [-7.53, 0.0, 9.21], [-7.54, 2.17, 11.22], [-5.65, 1.09, 11.81], [-7.53, 2.17, 13.49], [-5.65, 1.09, 14.05], [-7.53, -0.0, 16.01], [-7.53, 2.17, 17.96], [-5.65, 1.09, 18.52], [-7.53, 2.17, 20.2], [-5.65, 1.09, 20.8], [-7.58, 0.03, 22.81], [-7.5, 2.18, 24.86], [-5.62, 1.11, 25.31], [-9.42, 5.44, 6.62], [-7.54, 4.35, 7.21], [-9.42, 3.26, 9.21], [-9.42, 5.44, 11.22], [-7.53, 4.35, 11.81], [-9.42, 5.44, 13.49], [-7.53, 4.35, 14.05], [-9.42, 3.26, 16.01], [-9.42, 5.44, 17.96], [-7.53, 4.35, 18.52], [-9.42, 5.44, 20.2], [-7.54, 4.35, 20.8], [-9.39, 3.26, 22.79], [-9.39, 5.41, 24.89], [-7.49, 4.31, 25.2], [-3.77, 2.17, 6.62], [-1.88, 1.09, 7.21], [-3.77, 0.0, 9.21], [-3.77, 2.17, 11.22], [-1.88, 1.09, 11.81], [-3.77, 2.17, 13.49], [-1.88, 1.09, 14.05], [-3.77, -0.0, 16.01], [-3.77, 2.17, 17.96], [-1.88, 1.09, 18.52], [-3.77, 2.17, 20.2], [-1.88, 1.08, 20.79], [-3.77, 0.0, 22.79], [-3.81, 2.2, 24.83], [-1.85, 1.08, 25.12], [-5.65, 5.44, 6.62], [-3.77, 4.35, 7.21], [-5.65, 3.26, 9.21], [-5.65, 5.44, 11.22], [-3.77, 4.35, 11.81], [-5.65, 5.44, 13.49], [-3.77, 4.35, 14.05], [-5.65, 3.26, 16.01], [-5.65, 5.44, 17.96], [-3.77, 4.35, 18.52], [-5.65, 5.44, 20.2], [-3.77, 4.35, 20.79], [-5.63, 3.26, 22.79], [-5.71, 5.49, 24.73], [-3.86, 4.43, 25.51], [-11.3, 2.17, 6.62], [-9.42, 1.09, 7.21], [-0.0, 0.0, 9.21], [-0.0, 2.17, 11.22], [-9.42, 1.09, 11.81], [-0.0, 2.17, 13.49], [-9.42, 1.09, 14.05], [0.0, 0.0, 16.01], [-0.0, 2.17, 17.96], [-9.42, 1.09, 18.52], [-0.0, 2.17, 20.2], [-9.42, 1.09, 20.79], [-11.26, 6.52, 22.79], [-11.27, 2.22, 24.71], [-9.46, 1.17, 25.58], [-1.88, 5.44, 6.62], [-0.0, 4.35, 7.21], [-1.88, 3.26, 9.21], [-1.89, 5.44, 11.22], [-0.0, 4.35, 11.81], [-1.88, 5.44, 13.49], [-0.0, 4.35, 14.05], [-1.88, 3.26, 16.01], [-1.88, 5.44, 17.96], [-0.0, 4.35, 18.52], [-1.88, 5.44, 20.2], [-11.3, 4.35, 20.79], [-1.92, 3.25, 22.78], [-1.85, 5.38, 24.73], [-11.27, 4.33, 25.26], [-7.81, 3.86, 54.82], [-6.18, 5.34, 54.48], [-0.89, 1.76, 54.44], [-5.34, 1.72, 54.06], [-2.59, 3.08, 53.94], [-10.85, 4.71, 54.05], [-8.24, 6.28, 53.95], [-2.35, 5.38, 53.91], [-8.24, 2.02, 53.81], [-4.49, 5.23, 52.96], [-10.43, 1.73, 52.98], [-3.81, 3.25, 52.03], [-9.45, 6.44, 52.01], [-7.45, 4.23, 51.77], [-7.53, 1.21, 51.69], [-1.98, 0.93, 51.72], [-1.85, 4.49, 51.7], [-5.57, 6.47, 51.45], [-11.26, 3.12, 51.45], [-4.79, 1.9, 50.54], [-10.42, 5.07, 50.54], [-6.88, 2.15, 49.68], [-1.23, 5.42, 49.68], [-4.06, 4.85, 49.36], [-6.72, 6.37, 49.36], [-9.71, 1.59, 49.36], [-1.06, 3.11, 49.36], [-3.15, 2.09, 49.04], [-8.8, 5.35, 49.04], [-7.49, 3.68, 48.18], [-1.84, 0.41, 48.18], [-6.18, 5.34, 47.31], [-0.53, 2.08, 47.31], [-5.27, 1.59, 46.98], [-2.61, 3.11, 46.99], [-10.92, 4.85, 46.98], [-8.26, 6.37, 46.99], [-2.45, 5.4, 46.68], [-8.1, 2.14, 46.68], [-4.57, 5.13, 45.8], [-10.22, 1.86, 45.8], [-3.75, 3.17, 44.92], [-9.4, 6.44, 44.92], [-7.48, 4.24, 44.62], [-7.48, 1.18, 44.62], [-1.83, 0.98, 44.62], [-1.83, 4.44, 44.62], [-5.56, 6.44, 44.3], [-11.21, 3.17, 44.3], [-4.76, 1.86, 43.43], [-10.41, 5.12, 43.43], [-6.88, 2.15, 42.56], [-1.23, 5.42, 42.56], [-4.06, 4.85, 42.25], [-6.72, 6.37, 42.25], [-9.71, 1.59, 42.25], [-1.06, 3.11, 42.25], [-3.15, 2.09, 41.92], [-8.8, 5.35, 41.92], [-7.49, 3.68, 41.06], [-1.84, 0.41, 41.06], [-6.18, 5.34, 40.2], [-0.53, 2.08, 40.2], [-5.27, 1.59, 39.87], [-2.61, 3.11, 39.88], [-10.92, 4.85, 39.87], [-8.26, 6.37, 39.88], [-2.45, 5.4, 39.56], [-8.1, 2.14, 39.56], [-4.57, 5.13, 38.69], [-10.22, 1.86, 38.69], [-3.75, 3.17, 37.81], [-9.4, 6.44, 37.81], [-7.48, 4.24, 37.51], [-7.48, 1.18, 37.5], [-1.83, 0.98, 37.51], [-1.83, 4.44, 37.5], [-5.56, 6.44, 37.19], [-11.21, 3.17, 37.19], [-4.76, 1.86, 36.32], [-10.41, 5.12, 36.32], [-6.88, 2.15, 35.45], [-1.23, 5.42, 35.45], [-4.06, 4.85, 35.13], [-6.72, 6.37, 35.13], [-9.71, 1.59, 35.13], [-1.06, 3.11, 35.13], [-3.15, 2.09, 34.81], [-8.8, 5.35, 34.81], [-7.49, 3.68, 33.95], [-1.84, 0.41, 33.95], [-6.18, 5.34, 33.09], [-0.53, 2.08, 33.09], [-5.27, 1.59, 32.76], [-2.61, 3.11, 32.76], [-10.92, 4.85, 32.76], [-8.26, 6.37, 32.76], [-2.43, 5.41, 32.46], [-8.12, 2.15, 32.46], [-4.53, 5.19, 31.6], [-10.21, 1.81, 31.58], [-3.77, 3.23, 30.7], [-9.38, 6.39, 30.68], [-7.36, 4.2, 30.4], [-7.5, 1.22, 30.42], [-1.9, 0.96, 30.37], [-1.79, 4.46, 30.44], [-5.53, 6.48, 30.07], [-11.21, 3.12, 30.08], [-4.88, 1.98, 29.23], [-10.28, 4.99, 29.22], [-6.99, 2.05, 28.2], [-1.11, 5.38, 28.35], [-3.97, 4.87, 27.78], [-6.73, 6.29, 28.16], [-9.81, 1.32, 27.86], [-1.13, 3.08, 28.16], [-3.15, 2.06, 27.8], [-8.53, 5.03, 27.75], [-1.65, 0.54, 27.13]], "relaxed_positions_A": [[-7.53, 2.17, 6.62], [-5.65, 1.09, 7.21], [-7.53, 0.0, 9.21], [-7.54, 2.17, 11.22], [-5.65, 1.09, 11.81], [-7.53, 2.17, 13.49], [-5.65, 1.09, 14.05], [-7.53, 0.0, 16.01], [-7.53, 2.17, 17.96], [-5.65, 1.09, 18.52], [-7.53, 2.17, 20.2], [-5.65, 1.09, 20.76], [-7.58, 0.03, 22.73], [-7.5, 2.19, 24.73], [-5.64, 1.07, 25.2], [-9.42, 5.44, 6.62], [-7.54, 4.35, 7.21], [-9.42, 3.26, 9.21], [-9.42, 5.44, 11.22], [-7.53, 4.35, 11.81], [-9.42, 5.44, 13.49], [-7.53, 4.35, 14.05], [-9.42, 3.26, 16.01], [-9.42, 5.44, 17.96], [-7.53, 4.35, 18.52], [-9.42, 5.44, 20.2], [-7.54, 4.35, 20.76], [-9.4, 3.26, 22.73], [-9.39, 5.41, 24.78], [-7.47, 4.32, 25.1], [-3.77, 2.17, 6.62], [-1.88, 1.09, 7.21], [-3.77, 0.0, 9.21], [-3.77, 2.17, 11.22], [-1.88, 1.09, 11.81], [-3.77, 2.17, 13.49], [-1.88, 1.09, 14.05], [-3.77, 0.0, 16.01], [-3.77, 2.17, 17.96], [-1.88, 1.09, 18.52], [-3.77, 2.17, 20.2], [-1.88, 1.08, 20.76], [-3.76, -0.0, 22.71], [-3.81, 2.17, 24.76], [-1.84, 1.06, 24.98], [-5.65, 5.44, 6.62], [-3.77, 4.35, 7.21], [-5.65, 3.26, 9.21], [-5.65, 5.44, 11.22], [-3.77, 4.35, 11.81], [-5.65, 5.44, 13.49], [-3.77, 4.35, 14.05], [-5.65, 3.26, 16.01], [-5.65, 5.44, 17.96], [-3.77, 4.35, 18.52], [-5.65, 5.44, 20.2], [-3.77, 4.35, 20.76], [-5.62, 3.24, 22.72], [-5.69, 5.47, 24.57], [-3.87, 4.42, 25.4], [-11.3, 2.17, 6.62], [-9.42, 1.09, 7.21], [-0.0, 0.0, 9.21], [-0.0, 2.17, 11.22], [-9.42, 1.09, 11.81], [0.0, 2.17, 13.49], [-9.42, 1.09, 14.05], [0.0, 0.0, 16.01], [0.0, 2.17, 17.96], [-9.42, 1.09, 18.52], [0.0, 2.17, 20.2], [-9.42, 1.09, 20.76], [-11.26, 6.52, 22.72], [-11.28, 2.22, 24.62], [-9.45, 1.19, 25.45], [-1.88, 5.44, 6.62], [-0.0, 4.35, 7.21], [-1.88, 3.26, 9.21], [-1.89, 5.44, 11.22], [0.0, 4.35, 11.81], [-1.88, 5.44, 13.49], [0.0, 4.35, 14.05], [-1.88, 3.26, 16.01], [-1.88, 5.44, 17.96], [0.0, 4.35, 18.52], [-1.88, 5.44, 20.2], [-11.3, 4.35, 20.76], [-1.92, 3.25, 22.72], [-1.85, 5.37, 24.63], [-11.26, 4.34, 25.15], [-7.86, 3.87, 54.71], [-6.23, 5.35, 54.37], [-0.94, 1.77, 54.33], [-5.39, 1.73, 53.95], [-2.63, 3.09, 53.84], [-10.9, 4.72, 53.94], [-8.29, 6.29, 53.84], [-2.39, 5.39, 53.8], [-8.29, 2.03, 53.7], [-4.54, 5.24, 52.86], [-10.48, 1.74, 52.87], [-3.86, 3.26, 51.92], [-9.5, 6.45, 51.9], [-7.5, 4.24, 51.66], [-7.58, 1.22, 51.58], [-2.02, 0.94, 51.61], [-1.9, 4.5, 51.59], [-5.62, 6.48, 51.34], [-11.31, 3.13, 51.34], [-4.83, 1.91, 50.43], [-10.47, 5.08, 50.43], [-6.93, 2.17, 49.57], [-1.27, 5.43, 49.57], [-4.11, 4.86, 49.25], [-6.76, 6.39, 49.25], [-9.76, 1.6, 49.25], [-1.11, 3.12, 49.25], [-3.2, 2.1, 48.93], [-8.85, 5.36, 48.93], [-7.54, 3.69, 48.07], [-1.88, 0.43, 48.07], [-6.23, 5.35, 47.2], [-0.58, 2.09, 47.2], [-5.32, 1.6, 46.87], [-2.66, 3.12, 46.88], [-10.97, 4.86, 46.87], [-8.31, 6.38, 46.88], [-2.5, 5.41, 46.57], [-8.15, 2.15, 46.57], [-4.62, 5.14, 45.7], [-10.27, 1.87, 45.7], [-3.8, 3.18, 44.81], [-9.45, 6.45, 44.81], [-7.53, 4.25, 44.51], [-7.53, 1.19, 44.51], [-1.88, 0.99, 44.51], [-1.88, 4.45, 44.51], [-5.6, 6.45, 44.19], [-11.25, 3.18, 44.19], [-4.81, 1.87, 43.32], [-10.46, 5.13, 43.32], [-6.93, 2.17, 42.46], [-1.27, 5.43, 42.46], [-4.11, 4.86, 42.14], [-6.76, 6.39, 42.14], [-9.76, 1.6, 42.14], [-1.11, 3.12, 42.14], [-3.2, 2.1, 41.82], [-8.85, 5.36, 41.82], [-7.54, 3.69, 40.95], [-1.88, 0.43, 40.95], [-6.23, 5.35, 40.09], [-0.58, 2.09, 40.09], [-5.32, 1.6, 39.76], [-2.66, 3.12, 39.77], [-10.97, 4.86, 39.76], [-8.31, 6.38, 39.77], [-2.5, 5.41, 39.46], [-8.15, 2.15, 39.46], [-4.62, 5.14, 38.58], [-10.27, 1.87, 38.58], [-3.8, 3.18, 37.7], [-9.45, 6.45, 37.7], [-7.53, 4.25, 37.4], [-7.53, 1.19, 37.4], [-1.88, 0.99, 37.4], [-1.88, 4.45, 37.4], [-5.6, 6.45, 37.08], [-11.25, 3.18, 37.08], [-4.81, 1.87, 36.21], [-10.46, 5.13, 36.21], [-6.93, 2.17, 35.34], [-1.27, 5.43, 35.34], [-4.11, 4.86, 35.02], [-6.76, 6.39, 35.03], [-9.76, 1.6, 35.02], [-1.11, 3.12, 35.03], [-3.2, 2.1, 34.7], [-8.85, 5.36, 34.7], [-7.54, 3.69, 33.84], [-1.88, 0.43, 33.84], [-6.23, 5.35, 32.98], [-0.58, 2.09, 32.98], [-5.32, 1.6, 32.65], [-2.66, 3.12, 32.66], [-10.97, 4.86, 32.65], [-8.31, 6.38, 32.66], [-2.5, 5.42, 32.35], [-8.17, 2.15, 32.34], [-4.58, 5.19, 31.49], [-10.25, 1.86, 31.48], [-3.8, 3.25, 30.57], [-9.43, 6.45, 30.59], [-7.42, 4.2, 30.32], [-7.51, 1.22, 30.3], [-1.91, 0.97, 30.27], [-1.82, 4.47, 30.34], [-5.54, 6.49, 29.96], [-11.24, 3.15, 29.97], [-4.86, 1.94, 29.1], [-10.34, 5.05, 29.16], [-6.97, 2.07, 28.1], [-1.14, 5.37, 28.25], [-3.99, 4.89, 27.69], [-6.8, 6.28, 28.07], [-9.8, 1.4, 27.73], [-1.16, 3.07, 28.04], [-3.14, 2.02, 27.69], [-8.61, 5.06, 27.68], [-1.61, 0.55, 27.03]], "largest_force_eV_per_A": 0.054}, "notes_on_the_results": {"warnings": ["Alone, the slab of CaIr₂P₂ has states deep in its gap, as a face that isn't fully reconstructed does. Its bare levels, the dipole and the work may therefore be far from a real surface's, and so may the line-up where the crystals hardly bond.", "The joined cell has next to no gap in r²SCAN, so the offsets depend on how the states there are filled."]}, "run_times": ["structure search with the learned potential PET-MAD and D3 (210 atoms): 237 s on 16 vCPUs (Intel Xeon).", "r²SCAN+rVV10 potentials and edges of a bulk crystal in our DFT code, 2 runs (5 to 15 atoms): 4 to 7 s each on 16 vCPUs (AMD EPYC).", "HSE06 band edges of a bulk crystal in our DFT code (5 atoms): 28 s on 16 vCPUs (AMD EPYC).", "HSE06 band edges of a bulk crystal in our DFT code (15 atoms): 17 s on 60 vCPUs (AMD EPYC).", "r²SCAN+rVV10 relaxation of a slab in our DFT code, 3 runs (90 to 210 atoms): 210 to 1,578 s each on 16 vCPUs (AMD EPYC, Intel Xeon).", "r²SCAN+rVV10 single point of a slab in our DFT code, 3 runs (90 to 210 atoms): 115 to 658 s each on 16 vCPUs (Intel Xeon)."]}